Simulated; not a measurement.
{"material": "Pnma SrRuO₃(100) on Pnma YCrO₃(001)", "family": "metals on semiconductors and insulators", "design": {"substrate": "YCrO3", "film": "SrRuO3", "fit": 1}, "method": "One abrupt interface between two stoichiometric slabs in vacuum, at 0 K, with the film strained to the substrate. Indices are on the axes of each space group's standard setting. Each crystal was relaxed beforehand in r²SCAN+rVV10 in VASP. The learned potential PET-MAD ranked its faces and endings, and with D3 chose the arrangement, and but for magnetic metals and some other magnets set the film's thinning and inner displacements and each slab's far face, which DFT holds as they are. r²SCAN+rVV10 in our DFT code (PAW, 480 eV, dipole correction) relaxed up to 6 Å on each side of the interface, and the same atoms of each slab alone, for up to three pairs of endings. The values are those of the pair with the highest work of separation less the cost of its two cuts, which is the potential's less what the bare slabs gain in DFT. That pair's bare substrate is then looked up in a table, made once beforehand, of the slabs that this library's calculations relaxed for the same cut of that face. The lowest in the same cell and on the same k-mesh is taken, unless one on another mesh, or in a smaller cell that tiles this one, is clearly lower. Any with more paired anions is passed over. The table's slab is run as it stands, in this cell and on this k-mesh, and here it's 0.11 J/m² lower than the search's own. So the work of separation, the substrate's bare levels and the dipole are that slab's. The bare film is the search's own, and may not be its lowest. The field that carries the joined cell's band edges to the interface is still fitted with the search's own slab. Band edges are those of the unstrained bulk crystals in HSE06, plus any spin–orbit shift, lined up by the atoms' potentials in each slab's middle, and followed to the interface along any field there.", "check_against_measurements": {"summary": "The barriers were compared with published measurements on 249 pairs, whatever face was measured and with a pair's two barriers related by its measured gap, and were 0.45 eV off for electrons and 0.53 for holes (root mean square), with the largest misses on wide gaps. Their differences between two substrates under one metal beat predicting none, though for electrons only narrowly without the gaps of over 5 eV, but those between two metals on one substrate didn't: they were 0.44 eV off against 0.38, though 70% of those measured at 0.2 eV or more had the right sign. The works were compared with those of 62 pairs, mostly from liquid drops on ceramics or glass and then raised by 28% (the median by which the solid metals' calculated surface energies exceed their liquids' measured surface tensions), and were 0.76 J/m² too high on average, most of all on nitrides, SiC and diamond, and their differences were worse than predicting none (1.04 against 0.54 J/m²). The dipole is unchecked. Where two metals' barriers were calculated to differ by 0.65 eV or more, the measured difference was typically a third of that, so a ranking of metals is the calculation's, and may not hold in real contacts. The 25 electron barriers that were calculated at 0.6 eV or less, with 1.5 eV or more for holes, were 0.5 eV too low on average. About a fifth of the library was added after this comparison: most of its magnets, ordered alloys and semimetals, every crystal of over 24 atoms, and those with Pr, Nd or a noble gas. Eleven electron barriers with those metals, seven of them Cr's, were then 0.77 eV off, or 0.43 without Cr on BN, which was 2.2 eV too low. Three more were stopped unfinished.", "properties": {"electron barrier": {"bar": "missed, with an error in a change of substrate of 0.63 eV, against a bar of 0.40 and 1.31 for predicting no change", "least_change_taken_as_resolved": "0.65 eV"}, "hole barrier": {"bar": "missed, with an error in a change of substrate of 0.80 eV, against a bar of 0.40 and 1.71 for predicting no change", "least_change_taken_as_resolved": "0.8 eV"}}, "failed": {"a barrier's change between two metals on one substrate": "an error of 0.44 eV, against a bar of 0.40 and 0.38 for predicting no change", "work of separation": "an error in a change of 1.04 J/m², against a bar of 0.45 and 0.54 for predicting no change"}}, "known_limit": "Against measurements of liquid metals on crystals with a gap, this method's works of separation did worse than predicting no change. They are those of ideal, clean faces, and can be many times the measured ones, above all on diamond, SiC and nitrides.", "warnings": ["HSE06 can miss a magnet's gap by over 1 eV. It makes those of iron(III)'s and chromium(III)'s oxides too wide, and those of manganese(II)'s compounds too narrow.", "Only one relative direction of the two magnets' spins was tried.", "Nothing tests how far the two crystals would react in time, or whether this interface could be grown. Other faces, endings or oxygen contents can give very different values."], "caution": "Some of these results are doubtful; see the notes after them.", "substrate": {"formula": "YCrO3", "space_group": "Pnma", "lattice_lengths_A": [5.527, 7.524, 5.227], "face": "(001)", "cells_in_the_ending": 1, "outer_planes_before_relaxing": "O₂, O at 0.5 Å, Y₂Cr₂ at 1.0 Å, O at 1.6 Å", "on_the_relaxed_bare_face": "each element's outermost atom lies at a depth of 0.0 Å for O, 0.8 Å for Y and 0.9 Å for Cr", "space_group_note": "The group is that without the spins. The cell was relaxed in a magnetic order of lower symmetry.", "hse06_gap_eV": 4.43, "r2scan_rvv10_gap_without_spin_orbit_coupling_eV": 2.53, "spin_orbit_coupling_included": false, "bare_ionisation_energy_eV": 6.17, "bare_electron_affinity_eV": 1.74}, "film": {"formula": "SrRuO3", "space_group": "Pnma", "lattice_lengths_A": [5.531, 7.848, 5.568], "face": "(100)", "cells_in_the_ending": 1, "outer_planes_before_relaxing": "O, O at 0.3 Å, Sr₂Ru₂O₂ at 1.5 Å, O₂ at 2.8 Å (the cut goes through a plane of O₂, and leaves it partly filled, with O)", "on_the_relaxed_bare_face": "each element's outermost atom lies at a depth of 0.0 Å for O, 1.1 Å for Ru and 1.1 Å for Sr", "note": "The lattice lengths are the unstrained crystal's, and the bare levels the strained film's.", "bare_work_function_eV": 5.17}, "fit": "1 cell of SrRuO₃(100) on 1 of YCrO₃(001), with [001] along [100], in 41.6 Å² and 120 atoms; the film is strained by −0.7% and −4.1% in the plane and +2.7% along its normal", "values": {"electron_barrier_eV": 2.79, "hole_barrier_eV": 1.64, "work_of_separation_J_per_m2": 3.58, "shortest_distance_across_A": 1.96, "interface_dipole_eV": 0.64}, "standard_errors": {"electron_barrier_eV": 0.01, "hole_barrier_eV": 0.01, "work_of_separation_J_per_m2": 0.03, "shortest_distance_across_A": 0.01, "interface_dipole_eV": 0.03}, "definitions": {"electron_barrier_eV": "The substrate's conduction edge less the Fermi level.", "hole_barrier_eV": "The Fermi level less the substrate's valence edge.", "work_of_separation_J_per_m2": "The energy to part the interface into two relaxed slabs, with the film still strained.", "shortest_distance_across_A": "The shortest distance between an atom of the substrate and one of the film.", "interface_dipole_eV": "How far joining raises the film's levels against the substrate's, from where a common vacuum level puts them.", "standard_errors": "Rough allowances for tied endings or joined cells, a field in a slab, charge in r²SCAN's bands or a semimetal's gap on the k-mesh. They aren't statistical, and leave out the method's own error."}, "search": ["the learned potential PET-MAD, with D3's dispersion, relaxed 48 placings of 3 pairs of endings, and has a work of separation of 3.27 J/m² for this one, against its own bare slabs", "YCrO₃ ends, before relaxing and in one cell of its face, in O₂, O at 0.5 Å, Y₂Cr₂ at 1.0 Å, O at 1.6 Å", "SrRuO₃ ends, before relaxing and in one cell of its face, in O, O at 0.3 Å, Sr₂Ru₂O₂ at 1.5 Å, O₂ at 2.8 Å (the cut goes through a plane of O₂, and leaves it partly filled, with O)", "the potential has no spin, and was given Ga in place of Cr", "in the search, ferromagnetic SrRuO₃ kept its bulk's structure throughout"], "other_endings": ["with SrRuO₃ ending in O₂, Sr₂Ru₂O₂ at 1.2 Å, O₂ at 2.4 Å, O₂ at 2.8 Å, the search's own cells rank 0.01 J/m² behind in the same DFT, and that pair was taken no further", "with SrRuO₃ ending in SrRu₂O₂, O₂ at 1.2 Å, O₂ at 1.6 Å, Sr₂Ru₂O₂ at 2.8 Å (the cut goes through a plane of Sr₂Ru₂O₂, and leaves it partly filled, with SrRu₂O₂), the search's own cells rank 1.54 J/m² behind in the same DFT, and that pair was taken no further", "another pair of endings ties with the first, in this ranking or in the potential's alone, so its values could have come first"], "bonding": "shortest distance across 1.96 Å (O–Cr, the film's atom first); contacts within 1.17 times their covalent radii and 0.7 Å of both atoms' shortest: O–Cr 4.8 per nm² at 1.96–2.03 Å, Ru–O 4.8 per nm² at 1.97–2.05 Å, O–Y 9.6 per nm² at 2.31–2.65 Å, Sr–O 7.2 per nm² at 2.40–2.73 Å", "magnetism": ["bulk YCrO₃ is antiferromagnetic, with 2.8 µB on Cr, which came lowest from 4 collinear starts in VASP's r²SCAN before it was relaxed, by 7 meV for each magnetic atom; longer and non-collinear orders weren't tried, and the real crystal's may differ", "in our DFT code's spheres, which differ from VASP's, its magnetic atoms nearest the interface have 2.2 to 2.3 µB on Cr, against 2.2 µB on Cr at the bare face; inside the slab they have 2.3 µB on Cr", "YCrO₃'s cells are counted as magnetic ones, and its slab's moments needn't cancel", "YCrO₃'s edges leave out spin–orbit coupling", "with spins started as in the bulk, the joined cell has 23.9 µB, and its parts 28.0"], "moments_of_the_structures_atoms_bohr_magnetons": [-0.03, 0.03, -0.0, -0.0, 2.25, -2.25, 0.0, -0.0, 0.0, -0.0, 0.0, -0.0, -0.0, 0.0, -2.32, 2.32, -0.0, 0.0, 0.0, -0.0, -0.0, 0.0, -0.0, -0.0, 2.33, -2.33, -0.0, -0.0, 0.0, -0.0, -0.0, 0.0, 0.0, 0.0, -2.33, 2.33, -0.0, 0.0, -0.0, 0.0, 0.0, -0.0, 0.0, 0.0, 2.33, -2.33, 0.0, -0.0, 0.0, -0.0, 0.0, -0.0, 0.0, -0.0, -2.33, 2.33, 0.0, 0.0, 0.0, -0.0, 0.01, -0.0, 0.0, 0.0, 2.29, -2.24, 0.0, 0.01, 0.05, 0.06, 0.47, 0.35, 0.01, 0.28, 1.72, 1.76, 0.26, 0.01, 0.18, 0.22, 0.22, 0.17, 0.0, 0.23, 1.19, 1.2, 0.22, 0.0, 0.18, 0.16, 0.14, 0.17, 0.0, 0.22, 1.08, 1.08, 0.21, 0.01, 0.15, 0.15, 0.14, 0.13, 0.0, 0.18, 1.07, 1.06, 0.25, 0.01, 0.17, 0.17, 0.18, 0.19, 0.0, 0.14, 1.08, 1.07, 0.22, 0.0, 0.04, 0.07], "structure": {"cell_A": [[5.527, 0.0, 0.0], [0.0, 7.524, 0.0], [0.0, 0.0, 46.08]], "symbols": "O O O Y Cr Cr Y O O O O O O Y Cr Cr Y O O O O O O Y Cr Cr Y O O O O O O Y Cr Cr Y O O O O O O Y Cr Cr Y O O O O O O Y Cr Cr Y O O O O O O Y Cr Cr Y O O O O O Sr O Ru Ru O Sr O O O O Sr O Ru Ru O Sr O O O O Sr O Ru Ru O Sr O O O O Sr O Ru Ru O Sr O O O O Sr O Ru Ru O Sr O O", "substrate_atoms": 70, "positions_from_the_learned_potential_A": [[1.85, 3.59, 6.85], [1.85, 0.17, 6.85], [0.12, 5.64, 7.26], [2.95, 1.88, 7.64], [0.18, 7.49, 7.76], [0.18, 3.79, 7.75], [2.45, 5.64, 7.66], [5.23, 1.88, 7.92], [3.91, 4.14, 8.71], [3.91, 7.14, 8.71], [1.08, 4.11, 9.42], [1.08, 7.18, 9.42], [2.55, 1.88, 9.79], [5.15, 5.64, 10.19], [2.78, 7.52, 10.33], [2.78, 3.77, 10.33], [0.35, 1.88, 10.42], [2.97, 5.64, 10.89], [4.42, 3.33, 11.36], [4.43, 0.43, 11.36], [1.67, 3.35, 11.95], [1.67, 0.41, 11.95], [0.2, 5.64, 12.4], [3.14, 1.88, 12.86], [0.0, 0.0, 12.96], [0.0, 3.76, 12.96], [2.39, 5.64, 13.05], [5.33, 1.88, 13.51], [3.86, 4.17, 13.97], [3.86, 7.12, 13.97], [1.1, 4.17, 14.56], [1.1, 7.12, 14.56], [2.57, 1.88, 15.01], [5.15, 5.64, 15.48], [2.76, 0.0, 15.57], [2.76, 3.76, 15.57], [0.38, 1.88, 15.67], [2.96, 5.64, 16.13], [4.43, 3.35, 16.58], [4.43, 0.41, 16.58], [1.67, 3.35, 17.18], [1.67, 0.41, 17.18], [0.2, 5.64, 17.63], [3.14, 1.88, 18.09], [0.0, 0.0, 18.18], [0.0, 3.76, 18.18], [2.39, 5.64, 18.28], [5.33, 1.88, 18.74], [3.86, 4.19, 19.23], [3.86, 7.1, 19.21], [1.08, 4.2, 19.77], [1.09, 7.09, 19.77], [2.6, 1.88, 20.22], [5.17, 5.64, 20.79], [2.76, 0.0, 20.78], [2.75, 3.76, 20.8], [0.31, 1.88, 20.94], [2.94, 5.64, 21.44], [4.39, 3.5, 21.92], [4.45, 0.25, 21.84], [1.6, 3.26, 22.26], [1.67, 0.45, 22.29], [0.37, 5.65, 23.12], [2.93, 1.9, 23.52], [0.08, 0.05, 23.43], [0.1, 3.73, 23.45], [2.65, 5.73, 23.65], [5.22, 1.88, 23.76], [1.74, 3.7, 24.66], [4.18, 7.14, 24.73], [4.08, 7.34, 39.23], [1.32, 3.58, 38.9], [0.08, 5.67, 37.77], [3.16, 1.91, 37.66], [2.86, 0.03, 37.64], [2.86, 3.79, 37.64], [2.55, 5.67, 37.62], [0.11, 1.91, 37.52], [4.4, 4.01, 36.39], [4.4, 7.34, 36.39], [1.64, 3.58, 36.06], [1.64, 0.25, 36.06], [2.88, 5.67, 34.93], [5.32, 1.91, 34.82], [0.1, 0.03, 34.8], [0.1, 3.79, 34.8], [0.4, 5.67, 34.78], [2.84, 1.91, 34.68], [4.08, 4.01, 33.55], [4.08, 7.34, 33.55], [1.32, 3.58, 33.22], [1.32, 0.25, 33.22], [0.08, 5.67, 32.09], [3.16, 1.91, 31.98], [2.86, 0.03, 31.96], [2.86, 3.79, 31.96], [2.55, 5.67, 31.94], [0.11, 1.91, 31.84], [4.4, 4.01, 30.71], [4.4, 7.34, 30.71], [1.64, 3.58, 30.38], [1.64, 0.25, 30.38], [2.88, 5.67, 29.25], [5.32, 1.91, 29.14], [0.1, 0.03, 29.12], [0.1, 3.79, 29.12], [0.4, 5.67, 29.1], [2.84, 1.91, 29.0], [4.08, 4.01, 27.87], [4.08, 7.34, 27.87], [1.32, 3.58, 27.54], [1.32, 0.25, 27.54], [0.08, 5.67, 26.41], [3.16, 1.91, 26.3], [2.86, 0.03, 26.28], [2.86, 3.79, 26.28], [2.55, 5.67, 26.26], [0.11, 1.91, 26.16], [4.4, 4.01, 25.03], [1.64, 0.25, 24.7]], "relaxed_positions_A": [[1.85, 3.59, 6.85], [1.85, 0.17, 6.85], [0.12, 5.64, 7.26], [2.95, 1.88, 7.64], [0.18, 7.49, 7.76], [0.18, 3.79, 7.75], [2.45, 5.64, 7.66], [5.23, 1.88, 7.92], [3.91, 4.14, 8.71], [3.91, 7.14, 8.71], [1.08, 4.11, 9.42], [1.08, 7.18, 9.42], [2.55, 1.88, 9.79], [5.15, 5.64, 10.19], [2.78, 7.52, 10.33], [2.78, 3.77, 10.33], [0.35, 1.88, 10.42], [2.97, 5.64, 10.89], [4.42, 3.33, 11.36], [4.43, 0.43, 11.36], [1.67, 3.35, 11.95], [1.67, 0.41, 11.95], [0.2, 5.64, 12.4], [3.14, 1.88, 12.86], [0.0, 0.0, 12.96], [0.0, 3.76, 12.96], [2.39, 5.64, 13.05], [5.33, 1.88, 13.51], [3.86, 4.17, 13.97], [3.86, 7.12, 13.97], [1.1, 4.17, 14.56], [1.1, 7.12, 14.56], [2.57, 1.88, 15.01], [5.15, 5.64, 15.48], [2.76, 0.0, 15.57], [2.76, 3.76, 15.57], [0.38, 1.88, 15.67], [2.96, 5.64, 16.13], [4.43, 3.35, 16.58], [4.43, 0.41, 16.58], [1.67, 3.35, 17.18], [1.67, 0.41, 17.18], [0.2, 5.64, 17.63], [3.14, 1.88, 18.09], [0.0, 0.0, 18.18], [0.0, 3.76, 18.18], [2.39, 5.64, 18.28], [5.33, 1.88, 18.74], [3.87, 4.17, 19.2], [3.87, 7.12, 19.19], [1.1, 4.17, 19.79], [1.1, 7.12, 19.79], [2.58, 1.89, 20.25], [5.17, 5.65, 20.73], [2.78, 0.0, 20.79], [2.78, 3.77, 20.8], [0.38, 1.89, 20.91], [2.97, 5.65, 21.36], [4.44, 3.4, 21.84], [4.44, 0.38, 21.83], [1.7, 3.36, 22.39], [1.7, 0.42, 22.39], [0.26, 5.65, 22.9], [3.16, 1.89, 23.34], [0.07, 0.03, 23.41], [0.06, 3.77, 23.42], [2.48, 5.66, 23.53], [5.39, 1.9, 23.82], [1.25, 4.1, 24.93], [3.92, 7.19, 24.52], [4.12, 7.33, 39.11], [1.35, 3.57, 38.78], [0.11, 5.67, 37.65], [3.2, 1.91, 37.54], [2.9, 0.03, 37.52], [2.9, 3.79, 37.52], [2.59, 5.67, 37.5], [0.15, 1.91, 37.4], [4.44, 4.0, 36.27], [4.44, 7.33, 36.27], [1.67, 3.57, 35.94], [1.67, 0.24, 35.94], [2.91, 5.67, 34.81], [5.35, 1.91, 34.7], [0.13, 0.03, 34.68], [0.13, 3.79, 34.68], [0.44, 5.67, 34.66], [2.88, 1.91, 34.56], [4.12, 4.0, 33.43], [4.12, 7.33, 33.43], [1.35, 3.57, 33.1], [1.35, 0.24, 33.1], [0.11, 5.67, 31.97], [3.2, 1.91, 31.86], [2.9, 0.03, 31.84], [2.9, 3.79, 31.84], [2.59, 5.67, 31.82], [0.15, 1.91, 31.72], [4.37, 4.06, 30.5], [4.37, 7.28, 30.5], [1.61, 3.66, 30.32], [1.62, 0.16, 30.32], [2.9, 5.67, 29.11], [5.36, 1.9, 29.26], [0.13, 0.04, 28.99], [0.13, 3.77, 28.99], [0.37, 5.66, 28.74], [2.91, 1.91, 29.04], [4.24, 3.67, 27.53], [4.25, 7.66, 27.54], [1.5, 3.4, 27.61], [1.5, 0.4, 27.62], [-0.14, 5.66, 26.23], [2.87, 1.9, 25.64], [2.76, 0.0, 26.17], [2.75, 3.8, 26.16], [2.71, 5.66, 26.62], [0.05, 1.9, 26.21], [3.93, 4.13, 24.53], [1.25, -0.34, 24.94]], "largest_force_eV_per_A": 0.068}, "notes_on_the_results": {"warnings": ["The joined cell has rearranged, moving an atom of O in YCrO₃ by 2.7 Å, and another search could end elsewhere.", "The method joins the film to the table's slab again only where under 0.5 J/m² of work is left, so this joined cell is the search's own, and may not be the lowest. A lower one would have a higher work, and could have another line-up and dipole.", "The comparison with measurements had each search's own bare slabs and joined cell, so it doesn't test a work that is found this way."]}, "run_times": ["structure search with the learned potential PET-MAD and D3 (120 atoms): 356 s on 16 vCPUs (AMD EPYC).", "r²SCAN+rVV10 potentials and edges of a bulk crystal in our DFT code (20 atoms): 12 s on 16 vCPUs (AMD EPYC).", "HSE06 band edges of a bulk crystal in our DFT code (20 atoms): 19 s on 16 vCPUs (AMD EPYC).", "r²SCAN+rVV10 relaxation of a slab in our DFT code, 9 runs (50 to 120 atoms): 151 to 3,099 s each on 16 vCPUs (Intel Xeon).", "r²SCAN+rVV10 single point of a slab in our DFT code, 3 runs (120 atoms): 285 to 457 s each on 60 vCPUs (AMD EPYC, Intel Xeon).", "r²SCAN+rVV10 single point of a slab in our DFT code, 4 runs (50 to 70 atoms): 164 to 654 s each on 16 vCPUs (Intel Xeon).", "r²SCAN+rVV10 relaxation of a slab in our DFT code (120 atoms): 3,934 s on 16 vCPUs (Intel Xeon).", "r²SCAN+rVV10 single point of the table's slab in our DFT code (70 atoms): 210 s on 16 vCPUs (Intel Xeon).", "HSE06 band edges of YCrO₃, at listed points and over the zone, in our DFT code (20 atoms): 31 s on 16 vCPUs (AMD EPYC)."]}